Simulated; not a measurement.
{"formula": "MgTi2In2", "space_group": "P4/mbm", "property": "altermagnetism and spin splitting", "method": {"name": "r²SCAN", "program": "dft", "known_error": "Its classing of a given order agreed with a second analysis for all 137 antiferromagnets in our tests, so it is as sure as the calculated order and structure."}, "notes": ["In the calculated order, spins are opposed in all of the Ti–Ti pairs at 3.51 Å and in none at 3.65 Å. The real crystal's pattern can be another.", "The remaining notes are on the crystal's structure and ground state.", "r²SCAN can give a metal moments that are too large, or that the real one lacks, and can choose the wrong order."], "caution": "The crystal's structure or ground state is in some doubt; see the notes after the results.", "structure": {"cell": {"a": 7.701, "c": 3.509}, "sites": [["Mg", "2a", 0, 0, 0], ["Ti", "4h", 0.1674, 0.6674, 0.5], ["In", "4g", 0.3664, 0.8664, 0]], "relaxed_in": "r²SCAN", "starting_structure": "a guess, made by putting other elements into a structure that a learned potential had relaxed, and scaling its cell"}, "values": {"is_altermagnet": false, "largest_spin_moment_within_a_sphere_μB": 1.14, "best_other_order_less_best_altermagnet_meV_per_magnetic_atom": -38}, "ground_state": {"method": "r²SCAN", "program": "dft", "energy_above_hull_meV_per_atom": 167, "magnetic_order": "antiferromagnetic"}, "notes_on_the_results": {"notes": ["It isn't an altermagnet, since a translation takes one spin's atoms to the other's, which makes the two spins' bands the same at every k-point. Of the orders that were searched, the best altermagnet lies 38 meV per Ti higher. That compares the best order of each sort on the structure and k-points of the search's rougher runs, and so leaves out what each gains by relaxing.", "The remaining notes are on the crystal's structure and ground state.", "The crystal's relaxation moved far from the starting structure."]}}